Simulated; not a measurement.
{"formula": "Zr3Al5", "space_group": "Cmcm", "property": "orbital make-up of the electronic states", "method": {"name": "r²SCAN, with Löwdin's projections of the states", "program": "our DFT code", "known_error": "In our tests on 61 crystals, our DFT code and VASP agreed within 0.05 eV on a centre and 1 point on a share nine times in ten, but another choice of orbitals often changes a share by 10 to 60% of itself, and typically moves a centre by 0.1 eV, or by 0.3 for an early metal's d and 0.7 for a metal's p."}, "notes": ["Our DFT code projects the states on free atoms' orbitals, made orthogonal by Löwdin's method, and our own script averages over energy, so counts and shares are approximate.", "A shell's centre is the mean energy of the middle 80% of its filled states, over all its element's atoms, and its marks are the means around their 10% and 90% points. Its count includes its share of the bonds, so a formally empty shell has one too.", "Energies are from the Fermi level, and states are counted down to −17 eV. A shell may have gaps between its marks, so its centre is a mean and needn't be a level. Weight in a distant band can pull a mark far out, and the centre too.", "Densities of states are of both spins, and are converged to about 5%, except beside narrow peaks and in dips. Those at the Fermi level are averaged over about 0.1 eV, so beside a steep edge they take in its tail.", "The rest of the states lies in shells that aren't named, such as most elements' outer s, or in no orbital, as between the atoms. Most metals' empty p shells aren't projected on, so their neighbours' counts and shares take in part of that weight."], "caution": "The crystal's structure or ground state is in some doubt; see the notes after the results.", "values": {"filled_shells": {"Zr 4d": {"electrons_per_atom": 3.3, "centre_eV": -1.87, "lower_mark_eV": -4.8, "upper_mark_eV": -0.4}, "Al 3p": {"electrons_per_atom": 2.2, "centre_eV": -3.03, "lower_mark_eV": -6.8, "upper_mark_eV": -0.9}}, "states_at_the_fermi_level_per_eV_per_atom": 0.33, "mean_states_per_eV_per_atom_in_ranges_from_the_fermi_level": {"−1.5 to 0 eV": 0.59, "−0.3 to 0 eV": 0.45, "0 to 0.3 eV": 0.29, "0 to 1.5 eV": 0.48}, "shares_at_the_fermi_level_percent": {"Zr 4d": 68, "Al 3p": 25, "the rest": 7}, "states_at_the_fermi_level_per_eV_per_atom_of_its_element": {"Zr 4d": 0.6, "Al 3p": 0.14}}, "structure": {"cell": {"a": 8.933, "b": 7.119, "c": 9.21}, "sites": [["Zr", "4c", 0, 0.1303, 0.25], ["Zr", "8e", 0.2936, 0, 0], ["Al", "4c", 0, 0.5158, 0.25], ["Al", "8f", 0, 0.1845, 0.5497], ["Al", "8g", 0.2098, 0.7897, 0.25]], "relaxed_in": "r²SCAN", "starting_structure": "a guess, made by putting other elements into another crystal's structure, and relaxing or resizing it with learned potentials"}, "ground_state": {"method": "r²SCAN", "program": "our DFT code", "energy_above_hull_meV_per_atom": 31, "magnetic_order": "none"}, "notes_on_the_results": {"notes": ["Within 1.5 eV of the Fermi level the density of states, per eV and atom and averaged over about 0.1 eV, is highest (0.80) at −1.25 eV. Within 1.5 eV of the Fermi level it is lowest (0.27) at +0.40 eV.", "The remaining notes are on the crystal's structure and ground state.", "Learned potentials relaxed some other structures of this formula and put them higher, and DFT didn't calculate them, so one may still be lower."]}, "run_times": {"this_property": ["Our DFT code, r²SCAN single point with density of states (16 atoms, 196 k-points, 1,008-point k-mesh for the density of states): 26 s on 16 vCPUs (AMD EPYC)."]}}